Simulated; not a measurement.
{"formula": "La3Pt7Ag2", "space_group": "R-3m", "property": "Bader charges", "method": {"name": "r²SCAN, with Bader's analysis of the density", "program": "our DFT code", "known_error": "In our tests on over 100 crystals, our DFT code's and VASP's mean charges of an element differed by 0.01 e in the median, and by about 0.3 e at most, in perchlorates, where our DFT code's match a calculation with all the electrons."}, "notes": ["Sites are numbered by element in the order of the structure's list, and are given only where an element's atoms differ by 0.05 e or more.", "A Bader charge is not an oxidation state: in a salt it's usually smaller, and in an alloy it also counts how the atoms share the space.", "Our own script averages the atoms' charges, and gives any maximum of the density on a bond between two like atoms of a non-metal or metalloid to those atoms.", "Electrons between the atoms, as in an electride, count as an atom's unless the density has a maximum there.", "The values leave out spin–orbit coupling."], "values": {"mean_charges_e": {"La": 1.63, "Pt": -0.68, "Ag": -0.07}, "charges_of_unlike_sites_e": {"La1": 1.68, "La2": 1.6, "Pt1": -0.62, "Pt2": -0.69}, "mean_basin_volumes_Å3": {"La": 20.3, "Pt": 20.3, "Ag": 17.1}}, "structure": {"cell": {"a": 5.524, "c": 26.874}, "sites": [["La", "3a", 0, 0, 0], ["La", "6c", 0, 0, 0.139], ["Pt", "3b", 0, 0, 0.5], ["Pt", "18h", 0.165, 0.835, 0.2484], ["Ag", "6c", 0, 0, 0.3335]], "relaxed_in": "r²SCAN", "starting_structure": "a guess, made by putting other elements into a known structure and scaling its cell"}, "ground_state": {"method": "r²SCAN", "program": "our DFT code", "energy_above_hull_meV_per_atom": 60, "magnetic_order": "none"}, "run_times": {"this_property": ["Our DFT code, r²SCAN single point with Bader charges (12 atoms, 392 k-points): 26 s on 4 vCPUs (AMD EPYC)."]}}